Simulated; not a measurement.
{"title": "Electromigration barriers: the Zr antisite with a vacancy in ZrSi", "crystal": {"formula": "ZrSi", "structure": "CrB type", "space group": "Cmcm (63)", "r²SCAN conventional cell's edges in Å, and its angles": [3.769, 9.945, 3.76, 90.0, 90.0, 90.0]}, "method": "Plane-wave PAW DFT in our DFT code, in a periodic cell of 96 sites, at the perfect crystal's lattice at 0 K, with no spin–orbit coupling or zero-point energy. The learned potential PET-MAD proposed the starting structures, and gives none of the values. Structures and vibrations are r²SCAN's, without spin, with 0.25 eV of Gaussian smearing and k-points about 0.25 Å⁻¹ apart. Energies are single points on an interpolated mesh that is three times as fine, extrapolated from 0.15 eV of smearing to none, each with a search for lower electronic and magnetic states at 0.42 Å⁻¹. PBEsol and RPBE take those structures, scaled to their own volumes of the crystal. The smooth cutoff's middle is 360 eV in r²SCAN and 360 eV in the others. Each energy is corrected to zero pressure, by r²SCAN's stress and bulk modulus. The vibrations of the saddle of hop 2, the saddle of hop 3 and the saddle of hop 9 were run separately, in 23 minutes on an H100, and aren't among its listed runs.", "lab_check": "This method missed its lab check. The main method differed from the measured values of 12 energies of vacancies' formation and migration by 12% on average; 5 elements' activation energies of self-diffusion by 3% on average; 5 elements' diffusion coefficients at high temperatures by a factor of 6.9 on average (all too low); 7 tracers' activation energies in compounds by 27% on average (5 too high); and 4 tracers' diffusion coefficients in compounds by a factor of 110 on average (all too low). Those are in Al, Co, Cu, Mo, MoSi2, Ni2Si, Ni3Al, NiAl, TiAl and W, and we found no firm value for Ru, Rh or Ir. Only the compounds' tracers were outside our limits. Compounds were taken as exactly stoichiometric, though a slight excess of one element can move their energies by more than these misses.", "our_tests": "In r²SCAN, in five or six crystals of high symmetry, cells of over twice the size moved 24 single defects' formation energies by 2% on average (0.13 eV at most), and 10 vacancies' barriers by 2% (0.08 eV). One of those cells' 9 searches for an interstitial missed its lowest form, by 0.2 eV. Denser k-points moved such energies by under 1% on average, and prefactors by up to threefold. A second search, on another potential, repeated 20 of 20 defects' barriers, and VASP's single points differed on 13 by under 1% on average (0.04 eV at most). A search can still miss a lower form or route. ", "about": "As this defect travels it carries 2 Si atoms the other way and 1 Zr atom with it. A migration barrier is the highest saddle of the lowest route found on which the defect advances without end, over the lowest form that has the same atoms, which needn't lie on that route. How much it carries depends on its number too, so the activation energy adds its formation energy, with atoms taken from or given to the bulk. That is an effective energy at 300 °C, with the chemical potentials that the bulk's single defects set at the exact composition. Rates are from classical harmonic transition-state theory, with the forms in equilibrium with each other, and are poor for barriers under about 0.15 eV. All methods use r²SCAN's vibrations of all the free atoms, in which any mode under 1.0 THz counts as that, but for a saddle's unstable one. Diffusion is that of a walk on the listed hops. A hop with no prefactor of its own takes that of r²SCAN's limiting one, and a form with no vibrations of its own takes the entropy of r²SCAN's lowest. The walk's count of parallel paths can be threefold off. The temperatures stand for a working chip, an accelerated test and the hottest step in making its wiring, at zero pressure. The current's force isn't calculated here. Lengths are in Å, volumes in Å³, charges in e and moments in μB. Bader charges are rough, and are left out where the program found their basins unstable.", "search": {"about": "The potential tried hops of near atoms of either element into an empty site, and of two in a chain where one alone fell back. The defect had to stay within about 5 Å across, with at most three further misplaced atoms or empty sites. It sought no saddle over 7 eV. r²SCAN screened the likely hops by single points, and refined the lowest routes by climbing-image elastic bands.", "on the potential": {"forms": 46, "elastic bands": 150}, "in r²SCAN": {"single points": 26, "relaxations": 9, "elastic bands": 12}}, "effective formation energy of its lowest form, eV": {"r²SCAN": 5.76, "PBEsol": 5.83, "RPBE": 5.4, "spread": "0.44 eV, or 8% of their mean size"}, "binding energy of form 1 against its parts far apart (Si vacancy and Zr on Si's site), in eV, positive if bound": {"r²SCAN": 1.71, "PBEsol": 1.75, "RPBE": 1.59}, "supercell": [[-7.5379, 9.9448, 0.0], [7.5379, 9.9448, 0.0], [7.5379, 0.0, -11.2805]], "perfect crystal, in r²SCAN": {"Si": {"mean Bader charge": -1.33, "mean Bader volume": 20.18}, "Zr": {"mean Bader charge": 1.33, "mean Bader volume": 15.1}}, "forms, with energies over each method's lowest": [{"form": 1, "energy, eV": {"r²SCAN": 0.0, "PBEsol": 0.0, "RPBE": 0.0}, "in r²SCAN": {"parts": [{"part": "Si vacancy", "neighbours": {"Zr": "1 at 1.22, 2 at 2.69, 1 at 2.73, 2 at 2.95, 2 at 3.11", "Si": "1 at 2.32"}, "neighbours in the perfect cell": {"Si": "2 at 2.44", "Zr": "5 at 2.75, 2 at 2.91"}, "neighbours' mean Bader charges": {"Zr": 1.0, "Si": -1.66}}, {"part": "Zr on Si's site", "neighbours": {"Zr": "4 at 2.78", "Si": "2 at 2.79"}, "Bader charge": 0.28, "Bader volume": 20.9}], "the parts' distances from each other, from an antisite's lattice site": [2.44], "other atoms far off any site, with that distance": [["Zr", 1.22]], "structure": {"elements, in order": "Si46Zr49", "positions": [[5.653, 10.6937, -10.4702], [5.6537, 9.1997, -8.5197], [7.5415, 15.7045, -10.3301], [7.5457, 14.1469, -8.458], [7.5231, 5.7638, -10.3553], [7.525, 4.2091, -8.4627], [1.8704, 10.7263, -6.5771], [1.9366, 9.1795, -4.7319], [1.8968, 10.708, -2.8239], [1.8965, 9.1818, -0.9364], [9.4745, 10.7099, -10.309], [9.4083, 9.1637, -8.4635], [3.7612, 15.687, -6.5832], [3.7656, 14.1295, -4.7108], [3.7705, 15.6406, -2.8318], [3.7761, 14.1459, -0.9386], [3.7839, 5.7641, -10.3552], [3.7818, 4.2091, -8.4629], [1.8316, 10.71, -10.3084], [1.8983, 9.1634, -8.4635], [3.7819, 5.7359, -6.5782], [3.7831, 4.1813, -4.6857], [3.7754, 5.7439, -2.8217], [3.77, 4.2482, -0.9285], [3.7655, 15.7047, -10.3302], [3.7614, 14.147, -8.4581], [5.6533, 10.7141, -6.6049], [5.6533, 9.1704, -4.7167], [5.6535, 10.7077, -2.8297], [5.6536, 9.1818, -0.9302], [13.1913, 10.7194, -10.3238], [5.6535, 19.1208, -8.4357], [7.5453, 15.687, -6.5831], [0.0036, 4.1849, -4.7109], [-0.0014, 5.6958, -2.832], [-0.0069, 4.2013, -0.9386], [7.5252, 5.736, -6.578], [-0.0141, 14.1262, -4.6856], [-0.0066, 15.6885, -2.8217], [-0.001, 14.1929, -0.9287], [9.4365, 10.7261, -6.577], [9.3699, 9.1792, -4.7323], [1.8725, 0.7628, -2.8236], [-5.665, 9.1817, -0.9367], [-1.8845, 10.6894, -6.5216], [-1.8845, 9.196, -4.5694], [-1.8846, 13.4535, -2.7848], [-1.8844, 6.4371, -0.9764], [5.6535, 13.4872, -10.3313], [5.6537, 6.4357, -8.4748], [7.5302, 18.4483, -10.3271], [7.5367, 11.39, -8.4755], [7.5193, 8.5346, -10.3932], [-0.0193, 11.3895, -8.4335], [1.8715, 13.4698, -6.5787], [1.9016, 6.4108, -4.7062], [1.887, 13.4723, -2.8186], [1.8865, 6.4175, -0.9412], [9.4397, 13.4789, -10.3354], [9.4094, 6.42, -8.4628], [3.7699, 18.4446, -6.5653], [3.7769, 11.3858, -4.7133], [-3.9411, 8.3827, -2.9089], [3.7863, 11.3868, -0.9397], [3.7873, 8.5347, -10.3931], [11.3257, 11.3893, -8.4337], [9.4049, 3.5345, -10.3349], [1.8973, 6.4198, -8.4624], [3.7883, 8.5005, -6.6073], [3.7877, 1.4099, -4.647], [3.7863, 8.5028, -2.8204], [-3.9422, 11.5065, -0.8515], [11.3147, 8.5037, -10.3271], [3.7702, 11.39, -8.476], [5.6534, 13.4669, -6.5908], [5.6533, 6.4171, -4.6978], [5.6537, 13.4593, -2.8259], [-1.8844, 16.3747, -0.9345], [5.6536, 3.5279, -10.343], [5.6535, 16.3677, -8.4503], [-0.0009, 8.4997, -6.5655], [7.5299, 11.3858, -4.7135], [0.1712, 8.3832, -2.9084], [-0.0175, 1.4421, -0.9396], [7.5185, 8.5005, -6.6069], [-0.0187, 11.3551, -4.6474], [7.5204, 8.5029, -2.8207], [0.1716, 11.5058, -0.8524], [1.8974, 3.525, -6.5787], [1.8674, 16.3553, -4.7056], [1.8822, 3.5275, -2.8188], [1.8827, 16.3622, -0.941], [5.6537, 3.5092, -6.5655], [5.6533, 16.3468, -4.7094], [-1.8856, 9.9473, -1.8812]]}}}, {"form": 2, "energy, eV": {"r²SCAN": 1.55, "PBEsol": 1.59, "RPBE": 1.44}, "in r²SCAN": {"parts": ["Si vacancy", "Zr on Si's site"], "the parts' distances from each other, from an antisite's lattice site": [5.32]}}, {"form": 3, "energy, eV": {"r²SCAN": 1.56, "PBEsol": 1.6, "RPBE": 1.46}, "in r²SCAN": {"parts": ["Si vacancy", "Zr on Si's site"], "the parts' distances from each other, from an antisite's lattice site": [4.34]}}, {"form": 4, "energy, eV": {"r²SCAN": 1.74, "PBEsol": 1.76, "RPBE": 1.61}, "in r²SCAN": {"parts": ["Si vacancy", "Zr on Si's site"], "the parts' distances from each other, from an antisite's lattice site": [5.32]}}, {"form": 5, "energy, eV": {"r²SCAN": 1.89, "PBEsol": 1.91, "RPBE": 1.77}, "in r²SCAN": {"parts": ["Si vacancy", "Zr on Si's site"], "the parts' distances from each other, from an antisite's lattice site": [4.49]}}, {"form": 6, "energy, eV": {"r²SCAN": 1.89, "PBEsol": 1.86, "RPBE": 1.75}, "in r²SCAN": {"parts": ["Si vacancy", "Zr on Si's site"], "the parts' distances from each other, from an antisite's lattice site": [3.76]}}, {"form": 7, "energy, eV": {"r²SCAN": 2.44, "PBEsol": 2.44, "RPBE": 2.29}, "in r²SCAN": {"parts": ["Zr vacancy", "Zr on Si's site", "Zr on Si's site"], "the parts' distances from each other, from an antisite's lattice site": [2.74, 2.75, 4.34], "other atoms far off any site, with that distance": [["Zr", 0.91], ["Zr", 0.77]]}}, {"form": 8, "energy, eV": {"r²SCAN": 2.57, "PBEsol": 2.55, "RPBE": 2.41}, "in r²SCAN": {"parts": ["Zr vacancy", "Zr on Si's site", "Zr on Si's site"], "the parts' distances from each other, from an antisite's lattice site": [2.74, 2.74, 3.76], "other atoms far off any site, with that distance": [["Zr", 0.99], ["Zr", 0.96]]}}, {"form": 9, "energy, eV": {"r²SCAN": 4.04, "PBEsol": 4.16, "RPBE": 3.77}, "in r²SCAN": {"parts": ["Si vacancy", "Si vacancy", "Zr on Si's site", {"part": "Si interstitial", "neighbours": {"Si": "1 at 2.37, 1 at 2.74", "Zr": "1 at 2.41, 1 at 2.43, 1 at 2.46, 1 at 2.52, 1 at 2.53"}}], "the parts' distances from each other, from an antisite's lattice site": [4.34, 2.44, 2.3, 5.32, 2.68, 3.02], "other atoms far off any site, with that distance": [["Zr", 1.09]]}}], "hops, with energies likewise": [{"hop": 1, "from form": 6, "to form": 1, "moves": ["Si goes 2.16 Å, from Si's site to Si's site", "Zr goes 1.36 Å along about ⟨01-2⟩, from Si's site to off the sites"], "saddle, eV": {"r²SCAN": 2.36, "PBEsol": 2.26, "RPBE": 2.15}}, {"hop": 2, "from form": 2, "to form": 3, "moves": ["Si goes 2.31 Å, from Si's site to Si's site"], "saddle, eV": {"r²SCAN": 2.5, "PBEsol": 2.46, "RPBE": 2.3}, "r²SCAN Vineyard prefactor from form 1, THz": 13.0}, {"hop": 3, "from form": 3, "to form": 7, "moves": ["Zr goes 1.79 Å, from Zr's site to off the sites"], "saddle, eV": {"r²SCAN": 2.5, "PBEsol": 2.5, "RPBE": 2.34}, "r²SCAN Vineyard prefactor from form 1, THz": 11.0}, {"hop": 4, "from form": 7, "to form": 3, "moves": ["Zr goes 2.02 Å along about ⟨010⟩, from Si's site to Zr's site"], "saddle, eV": {"r²SCAN": 2.6, "PBEsol": 2.55, "RPBE": 2.43}, "r²SCAN Vineyard prefactor from form 1, THz": 26.0}, {"hop": 5, "from form": 6, "to form": 8, "moves": ["Zr goes 1.76 Å, from Zr's site to off the sites"], "saddle, eV": {"r²SCAN": 2.59, "PBEsol": 2.56, "RPBE": 2.42}, "r²SCAN Vineyard prefactor from form 1, THz": 20.0}, {"hop": 6, "from form": 5, "to form": 5, "moves": ["Zr goes 2.92 Å along about ⟨2-10⟩, from Si's site to Zr's site", "Zr goes 2.59 Å, from Zr's site to Si's site"], "saddle, eV": {"r²SCAN": 3.34, "PBEsol": 3.36, "RPBE": 3.17}}, {"hop": 7, "from form": 4, "to form": 2, "moves": ["Zr goes 2.74 Å along about ⟨210⟩, from Si's site to Zr's site", "Zr goes 2.47 Å along about ⟨010⟩, from Zr's site to Si's site"], "saddle, eV": {"r²SCAN": 3.67, "PBEsol": 3.56, "RPBE": 3.43}}, {"hop": 8, "from form": 5, "to form": 1, "moves": ["Si goes 3.72 Å along about ⟨100⟩, from Si's site to Si's site", "Zr goes 1.37 Å, from Si's site to off the sites"], "saddle, eV": {"r²SCAN": 4.03, "PBEsol": 4.08, "RPBE": 3.74}, "r²SCAN Vineyard prefactor from form 1, THz": 15.0}, {"hop": 9, "from form": 4, "to form": 9, "moves": ["Si goes 2.32 Å, from Si's site to off the sites", "Zr goes 1.23 Å, from Si's site to off the sites"], "saddle, eV": {"r²SCAN": 4.29, "PBEsol": 4.39, "RPBE": 4.01}, "r²SCAN Vineyard prefactor from form 1, THz": 12.0}, {"hop": 10, "from form": 1, "to form": 9, "moves": ["Si goes 2.72 Å along about ⟨210⟩, from Si's site to off the sites"], "saddle, eV": {"r²SCAN": 4.48, "PBEsol": 4.5, "RPBE": 4.16}, "r²SCAN Vineyard prefactor from form 1, THz": 12.0}], "directions": {"along a": {"the hops in one period of r²SCAN's route, each in some orientation and sense": [8, 8, 6], "limiting hop": {"r²SCAN": 8, "PBEsol": 8, "RPBE": 8}, "migration barrier, eV": {"r²SCAN": 4.03, "PBEsol": 4.08, "RPBE": 3.74, "spread": "0.34 eV, or 9% of their mean size"}, "activation energy, with its formation, eV": {"r²SCAN": 9.79, "PBEsol": 9.91, "RPBE": 9.13, "spread": "0.78 eV, or 8% of their mean size"}, "r²SCAN migration volume": 13.7, "rates": {"r²SCAN unstable mode, i THz": 4.1, "r²SCAN Vineyard prefactor from form 1, in the fixed cell, THz": 15.0, "prefactor with thermal expansion, as used, THz": 640.0, "log10 of the passages over one such saddle each way, per second, over the number of defects in the lowest form": {"100 °C": {"r²SCAN": -39.7, "PBEsol": -40.3, "RPBE": -35.7, "spread": 4.6}, "300 °C": {"r²SCAN": -20.6, "PBEsol": -21.0, "RPBE": -18.0, "spread": 3.0}, "400 °C": {"r²SCAN": -15.4, "PBEsol": -15.7, "RPBE": -13.2, "spread": 2.5}}}, "log10 of the defect's own diffusion coefficient at 300 °C, in cm²/s": {"r²SCAN": -35.5, "PBEsol": -35.9, "RPBE": -32.9}, "limiting saddle, in r²SCAN": {"moving atoms": [{"element": "Si", "off the straight line": 0.48, "neighbours": {"Zr": "1 at 2.38, 1 at 2.46, 1 at 2.58, 1 at 2.65, 1 at 2.84", "Si": "1 at 2.97"}, "Bader charge": -1.38, "Bader volume": 22.6}, {"element": "Zr", "off the straight line": 0.14, "neighbours": {"Si": "1 at 2.58, 1 at 2.68, 1 at 3.06", "Zr": "1 at 2.76, 2 at 2.80, 1 at 3.03, 1 at 3.20, 1 at 3.23, 1 at 3.30"}, "Bader charge": 0.35, "Bader volume": 19.5}], "structure": {"elements, in order": "Si46Zr49", "positions": [[-1.922, 9.2199, -0.9507], [5.6547, 10.72, -10.3442], [5.6447, 9.1805, -8.458], [7.5322, 15.6986, -10.361], [7.527, 14.1461, -8.4768], [7.5428, 5.7501, -10.3122], [7.5473, 4.2021, -8.4483], [1.955, 10.6271, -6.6189], [1.9046, 10.6233, -2.8187], [1.9893, 9.2369, -0.8379], [9.4268, 10.7562, -10.2946], [9.4455, 9.1686, -8.4275], [3.7905, 15.7142, -6.5642], [3.7667, 14.1382, -4.7007], [3.7792, 15.6485, -2.8077], [3.7686, 14.1383, -0.9252], [3.7707, 5.7404, -10.3324], [3.7711, 4.2096, -8.4429], [1.9179, 10.7703, -10.3882], [2.0027, 9.2383, -8.5754], [3.7332, 5.7797, -6.5733], [3.7498, 4.2776, -4.7061], [3.7277, 5.7799, -2.8284], [3.7752, 4.2147, -0.9568], [3.7816, 15.6962, -10.3391], [3.7833, 14.1712, -8.4564], [5.6448, 10.7263, -6.5835], [5.5854, 9.1807, -4.6999], [5.6409, 10.7197, -2.8091], [5.6363, 9.1763, -0.9413], [13.1882, 10.7352, -10.3363], [5.6118, 19.1729, -8.4592], [7.5205, 15.678, -6.6136], [-0.0078, 4.2272, -4.6971], [-0.0125, 5.696, -2.7696], [0.001, 4.1814, -0.9097], [7.544, 5.7577, -6.5717], [0.0193, 14.1628, -4.7017], [0.0046, 15.705, -2.8245], [-0.0006, 14.1426, -0.9504], [9.3623, 10.7218, -6.6084], [9.4217, 9.1898, -4.7021], [1.8998, 0.7796, -2.8218], [-5.6795, 9.1913, -0.9322], [-1.869, 10.6784, -6.4386], [-0.4936, 8.6726, -4.7423], [-1.8856, 13.4987, -2.8366], [-1.8972, 6.3974, -0.8923], [5.6532, 13.4809, -10.3588], [5.6461, 6.4295, -8.4435], [7.535, 18.4686, -10.3649], [7.5212, 11.3987, -8.4635], [7.5481, 8.5187, -10.3033], [0.0172, 11.3962, -8.4722], [1.9075, 13.468, -6.5926], [1.802, 6.4796, -4.6953], [1.8925, 13.4685, -2.8054], [1.9064, 6.4189, -0.8953], [9.4207, 13.4807, -10.333], [9.4389, 6.4297, -8.4416], [3.8222, 18.4916, -6.5173], [3.7691, 11.396, -4.6969], [-3.8901, 8.412, -2.7307], [3.7761, 11.406, -0.9145], [3.7902, 8.4961, -10.3698], [11.32, 11.4043, -8.4318], [9.4432, 3.5462, -10.336], [1.9039, 6.4208, -8.5007], [3.7662, 8.5166, -6.6268], [3.5634, 1.5928, -4.8223], [3.7618, 8.5188, -2.7775], [-3.738, 11.3949, -0.9691], [11.3285, 8.507, -10.2979], [3.7964, 11.4205, -8.4893], [5.6532, 13.4769, -6.579], [5.6316, 6.4363, -4.7008], [5.6537, 13.4667, -2.8096], [-1.8939, 16.3774, -0.9588], [5.6527, 3.5342, -10.3159], [5.6423, 16.3795, -8.4877], [0.1013, 8.442, -7.0371], [7.5105, 11.3931, -4.6896], [0.1149, 8.3547, -2.3798], [-0.0067, 1.4466, -0.9402], [7.5226, 8.5113, -6.5703], [0.2142, 11.418, -4.7947], [7.5215, 8.524, -2.8286], [-0.0104, 11.3799, -0.9444], [1.8585, 3.55, -6.5809], [1.8972, 16.3775, -4.6953], [1.8689, 3.5547, -2.8203], [1.8862, 16.3746, -0.9451], [5.6628, 3.5295, -6.5688], [5.6653, 16.3527, -4.6622], [-1.9502, 10.3219, -3.396]]}}}, "along b": {"the hops in one period of r²SCAN's route, each in some orientation and sense": [10, 9, 7, 2, 3, 4, 2, 7, 9, 10], "limiting hop": {"r²SCAN": 10, "PBEsol": 10, "RPBE": 10}, "migration barrier, eV": {"r²SCAN": 4.48, "PBEsol": 4.5, "RPBE": 4.16, "spread": "0.34 eV, or 8% of their mean size"}, "activation energy, with its formation, eV": {"r²SCAN": 10.24, "PBEsol": 10.33, "RPBE": 9.55, "spread": "0.78 eV, or 8% of their mean size"}, "r²SCAN migration volume": 13.9, "rates": {"r²SCAN unstable mode, i THz": 3.0, "r²SCAN Vineyard prefactor from form 1, in the fixed cell, THz": 12.0, "prefactor with thermal expansion, as used, THz": 540.0, "log10 of the passages over one such saddle each way, per second, over the number of defects in the lowest form": {"100 °C": {"r²SCAN": -45.8, "PBEsol": -46.1, "RPBE": -41.4, "spread": 4.7}, "300 °C": {"r²SCAN": -24.7, "PBEsol": -24.9, "RPBE": -21.8, "spread": 3.1}, "400 °C": {"r²SCAN": -18.8, "PBEsol": -19.0, "RPBE": -16.4, "spread": 2.6}}}, "log10 of the defect's own diffusion coefficient at 300 °C, in cm²/s": {"r²SCAN": -39.3, "PBEsol": -39.5, "RPBE": -36.4}, "limiting saddle, in r²SCAN": {"moving atoms": [{"element": "Si", "off the straight line": 0.33, "neighbours": {"Zr": "2 at 2.41, 1 at 2.50, 1 at 2.78, 1 at 2.94", "Si": "1 at 2.41, 1 at 2.78"}, "Bader charge": -1.11, "Bader volume": 20.2}], "structure": {"elements, in order": "Si46Zr49", "positions": [[5.645, 10.676, -10.4847], [5.6446, 9.1834, -8.5219], [7.553, 15.708, -10.3542], [7.5576, 14.1181, -8.5019], [7.6475, 5.7154, -10.2346], [7.5416, 4.172, -8.4169], [1.8803, 10.726, -6.5802], [1.9636, 9.1892, -4.7468], [1.9202, 10.7308, -2.8269], [1.9123, 9.1929, -0.9283], [9.467, 10.718, -10.3209], [9.408, 9.1657, -8.467], [3.6984, 15.6649, -6.629], [3.7693, 14.2574, -4.6673], [5.3795, 16.9336, -2.8216], [3.7844, 14.2773, -0.9832], [3.7179, 5.7338, -10.3004], [3.7734, 4.1862, -8.4362], [1.8242, 10.7213, -10.3123], [1.8971, 9.1621, -8.4665], [3.7792, 5.7272, -6.5612], [3.7742, 4.1647, -4.6759], [3.7653, 5.747, -2.8239], [3.7625, 4.2351, -0.9405], [3.7627, 15.699, -10.3477], [3.7563, 14.1309, -8.485], [5.6403, 10.7109, -6.6182], [5.6385, 9.1884, -4.7189], [5.6323, 10.7506, -2.8294], [5.6401, 9.2005, -0.9283], [13.1782, 10.7183, -10.3138], [5.6427, 19.1108, -8.4301], [7.6531, 15.6548, -6.688], [-0.007, 4.2197, -4.7415], [-0.0885, 5.754, -2.8352], [-0.015, 4.2329, -0.9064], [7.5373, 5.7351, -6.5535], [-0.0091, 14.1197, -4.6767], [0.0415, 15.7, -2.8215], [0.0006, 14.1872, -0.9395], [9.4089, 10.7349, -6.5897], [9.2875, 9.209, -4.7793], [1.7969, 0.8064, -2.8273], [-5.7357, 9.2139, -0.9007], [-1.8921, 10.6868, -6.5078], [-1.9004, 9.1334, -4.5746], [-1.8799, 13.4416, -2.7851], [-1.791, 6.4158, -0.5198], [5.6491, 13.4804, -10.3506], [5.6584, 6.4079, -8.4369], [7.51, 18.4431, -10.3172], [7.5258, 11.3764, -8.4924], [7.5517, 8.5259, -10.3531], [-0.0215, 11.3707, -8.4248], [1.8879, 13.4596, -6.5668], [1.8952, 6.4043, -4.7123], [1.9075, 13.4949, -2.8204], [1.8774, 6.4137, -0.9423], [9.4504, 13.472, -10.3522], [9.4306, 6.4231, -8.4434], [3.7428, 18.4452, -6.5714], [3.7811, 11.423, -4.726], [-4.1438, 8.5098, -2.9098], [3.7892, 11.4218, -0.9295], [3.7556, 8.5224, -10.3648], [11.3169, 11.3803, -8.4279], [9.4138, 3.5193, -10.3311], [1.9133, 6.4225, -8.4714], [3.7891, 8.4884, -6.61], [3.7631, 1.3826, -4.6387], [3.789, 8.5075, -2.8184], [-3.9364, 11.4773, -0.8873], [11.3115, 8.4977, -10.3273], [3.767, 11.3815, -8.4878], [5.649, 13.4605, -6.6288], [5.6556, 6.4106, -4.6892], [5.6363, 13.5385, -2.8251], [-1.8833, 16.3698, -0.9475], [5.6508, 3.523, -10.3062], [5.6585, 16.3477, -8.49], [0.0179, 8.5019, -6.5837], [7.4902, 11.4245, -4.7263], [0.2306, 8.4059, -2.9148], [-0.0544, 1.4777, -0.9274], [7.4949, 8.4918, -6.6207], [-0.0176, 11.3384, -4.6428], [7.4907, 8.5177, -2.822], [0.1371, 11.4821, -0.8854], [1.8985, 3.5136, -6.5866], [1.8517, 16.3742, -4.7299], [1.8462, 3.5483, -2.8206], [1.8699, 16.3817, -0.92], [5.651, 3.5031, -6.5478], [5.7255, 16.3183, -5.127], [-1.9194, 9.7398, -1.8226]]}}}, "along c": {"the hops in one period of r²SCAN's route, each in some orientation and sense": [5, 5, 1, 1, 5, 5, 1, 1], "limiting hop": {"r²SCAN": 5, "PBEsol": 4, "RPBE": 5}, "migration barrier, eV": {"r²SCAN": 2.59, "PBEsol": 2.55, "RPBE": 2.42, "spread": "0.17 eV, or 7% of their mean size"}, "activation energy, with its formation, eV": {"r²SCAN": 8.35, "PBEsol": 8.38, "RPBE": 7.82, "spread": "0.56 eV, or 7% of their mean size"}, "r²SCAN migration volume": 6.1, "rates": {"r²SCAN unstable mode, i THz": 1.5, "r²SCAN Vineyard prefactor from form 1, in the fixed cell, THz": 20.0, "prefactor with thermal expansion, as used, THz": 110.0, "prefactor in a method with another limiting hop or lowest form, from r²SCAN's vibrations of those, with thermal expansion, as used, THz": {"PBEsol": 92.0}, "log10 of the passages over one such saddle each way, per second, over the number of defects in the lowest form": {"100 °C": {"r²SCAN": -21.0, "PBEsol": -20.5, "RPBE": -18.7, "spread": 2.3}, "300 °C": {"r²SCAN": -8.8, "PBEsol": -8.5, "RPBE": -7.3, "spread": 1.5}, "400 °C": {"r²SCAN": -5.4, "PBEsol": -5.1, "RPBE": -4.1, "spread": 1.3}}}, "log10 of the defect's own diffusion coefficient at 300 °C, in cm²/s": {"r²SCAN": -23.8, "PBEsol": -23.5, "RPBE": -22.3}, "limiting saddle, in r²SCAN": {"moving atoms": [{"element": "Zr", "off the straight line": 0.04, "neighbours": {"Si": "1 at 2.67, 1 at 2.80, 1 at 3.10, 1 at 3.22", "Zr": "1 at 2.78, 1 at 2.84, 1 at 2.91, 1 at 2.98, 1 at 3.17"}, "Bader charge": 0.6, "Bader volume": 19.0, "moment": 0.19}], "structure": {"elements, in order": "Si46Zr49", "positions": [[-1.8531, 9.06, -0.9402], [5.5743, 9.3275, -8.5997], [7.58, 15.7333, -10.329], [7.5761, 14.1744, -8.4229], [7.5407, 5.7293, -10.3455], [7.5424, 4.1993, -8.4707], [1.8014, 10.7204, -6.5038], [1.8631, 9.1659, -4.682], [1.8395, 10.7152, -2.8122], [1.8678, 9.1517, -0.9465], [9.3684, 10.7214, -10.3619], [9.3929, 9.169, -8.4945], [3.7692, 15.7053, -6.5845], [3.7785, 14.1375, -4.7063], [3.778, 15.6355, -2.822], [3.773, 14.1014, -0.9408], [3.7793, 5.6966, -10.3391], [3.7826, 4.1956, -8.4553], [1.9594, 10.7199, -10.3301], [1.8484, 9.1911, -8.4146], [3.7728, 5.7567, -6.5757], [3.7946, 4.2155, -4.7069], [3.7704, 5.7371, -2.795], [3.8314, 4.0595, -0.9181], [3.7683, 15.6897, -10.354], [3.7875, 14.1646, -8.44], [5.6473, 10.7231, -6.5798], [5.6494, 9.1781, -4.7063], [5.6662, 10.7082, -2.816], [5.6609, 9.1641, -0.9431], [13.2012, 10.7117, -10.3558], [5.6454, 19.1208, -8.4685], [7.5415, 15.7029, -6.5601], [0.0237, 4.189, -4.6817], [0.0081, 5.7244, -2.8129], [0.042, 4.1541, -0.9414], [7.5309, 5.7611, -6.5953], [0.0272, 14.1749, -4.7231], [0.0437, 15.7377, -2.8235], [0.0662, 14.1867, -0.9315], [9.3213, 10.7198, -6.6831], [9.3867, 9.191, -4.7516], [2.0228, 0.7718, -2.8157], [-5.6473, 9.1716, -0.9361], [-1.889, 10.7163, -6.6094], [-1.9505, 9.2723, -4.6183], [-1.7862, 13.6373, -2.8296], [-1.8797, 6.3355, -0.9395], [5.7488, 13.6349, -10.2889], [5.644, 6.444, -8.4653], [7.546, 18.4573, -10.3356], [7.4458, 11.4185, -8.5388], [7.5102, 8.486, -10.3533], [-0.0016, 11.3835, -8.4662], [1.8793, 13.4827, -6.5762], [1.888, 6.4141, -4.6876], [1.892, 13.4784, -2.8306], [1.895, 6.3919, -0.9359], [9.4316, 13.4781, -10.3302], [9.4148, 6.4194, -8.4696], [3.7464, 18.4565, -6.6038], [3.7536, 11.3821, -4.677], [-3.8137, 8.4013, -2.8281], [3.7597, 11.3636, -0.9442], [3.7069, 8.4037, -10.3306], [11.2833, 11.3821, -8.5007], [9.4575, 3.5093, -10.311], [1.8993, 6.428, -8.4437], [3.7588, 8.5145, -6.58], [3.65, 1.4616, -4.9413], [3.7679, 8.5031, -2.8207], [-2.8774, 11.1579, 0.3512], [11.2995, 8.5037, -10.3498], [3.6723, 11.4205, -8.2757], [5.6716, 13.485, -6.56], [5.6587, 6.4333, -4.6983], [5.6674, 13.4476, -2.8171], [-1.8733, 16.3645, -0.9375], [5.6653, 3.5037, -10.3474], [5.6643, 16.3792, -8.4577], [-0.045, 8.5082, -6.5404], [7.5408, 11.3738, -4.7002], [-0.0233, 8.4824, -2.8215], [0.0154, 1.4262, -0.9457], [7.4833, 8.5098, -6.6323], [-0.0777, 11.4021, -4.6472], [7.5513, 8.5195, -2.8266], [0.0057, 11.3861, -0.9462], [1.8917, 3.5278, -6.5821], [1.8931, 16.3724, -4.7207], [1.9448, 3.4949, -2.829], [1.9121, 16.3665, -0.9374], [5.667, 3.535, -6.5962], [5.6467, 16.3663, -4.6993], [-2.5903, 11.0306, -2.5375]]}}}}, "for reference, copper's vacancy, calculated alike": {"migration barrier, eV": {"r²SCAN": 0.81, "PBEsol": 0.82, "RPBE": 0.69}, "activation energy, with its formation, eV": {"r²SCAN": 1.96, "PBEsol": 2.07, "RPBE": 1.68}}, "doubts": ["Some of these results are doubtful; see the notes after them."], "notes_on_the_results": {"doubts": ["The potential's search left paths untried or unsettled that might be lower along b."]}, "run_times": ["r²SCAN relaxation of the crystal, and its stresses in each functional, in our DFT code (4 atoms): 122 s on 16 vCPUs (AMD EPYC).", "r²SCAN relaxation in our DFT code (96 atoms): 13 s on 16 vCPUs (AMD EPYC).", "r²SCAN single point, with a search for lower electronic states, in our DFT code (96 atoms): 146 s on 16 vCPUs (AMD EPYC).", "PBEsol single point, with a search for lower electronic states, in our DFT code (96 atoms): 56 s on 16 vCPUs (AMD EPYC).", "RPBE single point, with a search for lower electronic states, in our DFT code (96 atoms): 65 s on 16 vCPUs (AMD EPYC).", "r²SCAN vibrations in our DFT code, 7 runs (95 to 96 atoms): 12 to 406 s each on one H200.", "search for forms and paths on a learned potential (95 atoms): 2,030 s on 16 vCPUs (AMD EPYC).", "r²SCAN single points on proposed structures in our DFT code, 5 runs (95 atoms): 57 to 179 s each on 16 vCPUs (AMD EPYC).", "r²SCAN relaxation in our DFT code, 9 runs (95 atoms): 8 to 15 s each on one H200.", "r²SCAN climbing-image elastic band in our DFT code, 11 runs (95 atoms): 16 to 29 s each on one H200.", "r²SCAN climbing-image elastic band in our DFT code (95 atoms): 18 s on one H100.", "r²SCAN single point, with a search for lower electronic states, in our DFT code, 19 runs (95 atoms): 14 to 40 s each on one H200.", "PBEsol single point, with a search for lower electronic states, in our DFT code, 19 runs (95 atoms): 11 to 23 s each on one H200.", "RPBE single point, with a search for lower electronic states, in our DFT code, 19 runs (95 atoms): 12 to 23 s each on one H200."]}